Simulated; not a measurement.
{"material": "R-3m BaNiF₆(11-20) on R-3m CuInO₂(01-12)", "family": "junctions of semiconductors and insulators", "design": {"substrate": "CuInO2", "film": "BaNiF6", "fit": 1}, "method": "One abrupt interface between two stoichiometric slabs in vacuum, at 0 K, with the film strained to the substrate. Indices are on the axes of each space group's standard setting. Each crystal was relaxed beforehand in r²SCAN+rVV10 in VASP. The learned potential PET-MAD ranked its faces and endings, and with D3 chose the arrangement, and but for magnetic metals and some other magnets set the film's thinning and inner displacements and each slab's far face, which DFT holds as they are. r²SCAN+rVV10 in our DFT code (PAW, 480 eV, dipole correction) relaxed up to 6 Å on each side of the interface, and the same atoms of each slab alone, for up to three pairs of endings. The values are those of the pair with the highest work of separation less the cost of its two cuts, which is the potential's less what the bare slabs gain in DFT. Band edges are those of the unstrained bulk crystals in HSE06, plus any spin–orbit shift from r²SCAN in VASP, lined up by the atoms' potentials in each slab's middle, and followed to the interface along any field there.", "check_against_measurements": {"summary": "The valence offsets were compared with published measurements on 103 pairs, whatever face was measured, and the conduction offsets on 40, many of them derived from measured gaps. They were 0.91 and 0.93 eV off (root mean square). Half of the valence offsets were within 0.38 eV, but 19 missed by over 1 eV, and the worst by 3.9 eV. Sorted afterwards, those with a face that is said to be made neutral by a partly filled plane, or with a warning of a field, did no better than predicting no change, and those with a gap of over 6 eV were about 1.2 eV off. The work and the dipole are unchecked. About a fifth of the library was added after this comparison: most of its magnets, ordered alloys and semimetals, every crystal of over 24 atoms, and those with Pr, Nd or a noble gas.", "properties": {"valence offset": {"bar": "missed, with a mean error in a change of 0.92 eV, against a bar of 0.35 and 1.76 for predicting no change", "least_change_taken_as_resolved": "0.95 eV"}, "conduction offset": {"bar": "missed, with a mean error in a change of 0.70 eV, against a bar of 0.35 and 1.42 for predicting no change", "least_change_taken_as_resolved": "0.95 eV"}}}, "known_limit": "Our DFT code often warns that a k-mesh, which is shifted off Γ, lacks the crystal's symmetry. For 107 bulk crystals with that warning, the HSE06 gaps were within 0.1 eV of VASP's. Its effect on the slabs is untested.", "warnings": ["Nothing tests how far the two crystals would react in time, or whether this interface could be grown. Other faces, endings or oxygen contents can give very different values."], "substrate": {"formula": "CuInO2", "space_group": "R-3m", "lattice_lengths_A": [3.299, 3.299, 17.358], "face": "(01-12)", "cells_in_the_ending": 1, "outer_planes_before_relaxing": "O, CuIn at 0.6 Å, O at 1.1 Å, O at 2.7 Å", "on_the_relaxed_bare_face": "each element's outermost atom lies at a depth of 0.0 Å for O, 0.6 Å for Cu and 0.6 Å for In", "hse06_gap_eV": 1.69, "r2scan_rvv10_gap_without_spin_orbit_coupling_eV": 0.66, "spin_orbit_coupling_included": true, "bare_ionisation_energy_eV": 5.67, "bare_electron_affinity_eV": 3.98}, "film": {"formula": "BaNiF6", "space_group": "R-3m", "lattice_lengths_A": [7.248, 7.248, 6.913], "face": "(11-20)", "cells_in_the_ending": 1, "outer_planes_before_relaxing": "F₂, BaNiF₂ at 1.2 Å, F₂ at 2.5 Å", "on_the_relaxed_bare_face": "each element's outermost atom lies at a depth of 0.0 Å for F, 1.2 Å for Ni and 1.4 Å for Ba", "note": "The lattice lengths are the unstrained crystal's, and the bare levels the strained film's.", "hse06_gap_eV": 3.98, "r2scan_rvv10_gap_without_spin_orbit_coupling_eV": 2.13, "spin_orbit_coupling_included": true, "bare_ionisation_energy_eV": 10.59, "bare_electron_affinity_eV": 6.61}, "fit": "2 cells of BaNiF₆(11-20) on 3 of CuInO₂(01-12), with [0001] along [20-2-1], in 60.3 Å² and 188 atoms; the film is strained by +4.1% and +0.1% in the plane and −1.5% along its normal", "values": {"valence_offset_eV": -2.61, "conduction_offset_eV": -0.31, "work_of_separation_J_per_m2": 1.29, "shortest_distance_across_A": 2.0, "interface_dipole_eV": 2.31, "alignment": "staggered (type II), with the lower conduction edge in BaNiF₆ and the higher valence edge in CuInO₂"}, "standard_errors": {}, "definitions": {"valence_offset_eV": "The film's valence edge less the substrate's.", "conduction_offset_eV": "The film's conduction edge less the substrate's.", "work_of_separation_J_per_m2": "The energy to part the interface into two relaxed slabs, with the film still strained.", "shortest_distance_across_A": "The shortest distance between an atom of the substrate and one of the film.", "interface_dipole_eV": "How far joining raises the film's levels against the substrate's, from where a common vacuum level puts them."}, "search": ["the learned potential PET-MAD, with D3's dispersion, relaxed 32 placings, and has a work of separation of 1.41 J/m² for this one", "CuInO₂ ends, before relaxing and in one cell of its face, in O, CuIn at 0.6 Å, O at 1.1 Å, O at 2.7 Å", "BaNiF₆ ends, before relaxing and in one cell of its face, in F₂, BaNiF₂ at 1.2 Å, F₂ at 2.5 Å"], "other_endings": [], "bonding": "shortest distance across 2.00 Å (F–Cu, the film's atom first); contacts within 1.17 times their covalent radii and 0.7 Å of both atoms' shortest: F–Cu 1.7 per nm² at 2.00 Å, F–In 5.0 per nm² at 2.18–2.31 Å, Ba–O 3.3 per nm² at 2.91–3.01 Å", "structure": {"cell_A": [[3.299, 6.091, 0.0], [-6.599, 6.091, 0.0], [0.0, 0.0, 56.0]], "symbols": "O Cu In O O Cu In O O Cu In O O Cu In O O Cu In O O Cu In O O Cu In O O Cu In O O Cu In O O Cu In O O Cu In O O Cu In O O Cu In O O Cu In O O Cu In O O Cu In O O Cu In O O Cu In O O Cu In O O Cu In O O Cu In O O Cu In O O Cu In O O Cu In O O Cu In O O Cu In O O Cu In O F F Ba Ni F F F F F F Ba Ni F F F F F F Ba Ni F F F F F F Ba Ni F F F F F F Ba Ni F F F F F F Ba Ni F F F F F F Ba Ni F F F F F F Ba Ni F F F F F F Ba Ni F F F F F F Ba Ni F F F F", "substrate_atoms": 108, "positions_from_the_learned_potential_A": [[-0.0, 6.73, 7.49], [-3.3, 5.0, 8.08], [-1.65, 7.86, 8.09], [-3.3, 3.21, 8.51], [-1.65, 7.69, 10.24], [-4.95, 5.95, 10.8], [-0.0, 9.02, 10.7], [-1.65, 10.3, 11.29], [-0.0, 8.56, 12.85], [-0.0, 6.82, 13.42], [-1.65, 9.87, 13.42], [-3.3, 5.08, 13.99], [-1.65, 9.46, 15.56], [-1.65, 7.72, 16.13], [-3.3, 4.67, 16.13], [-4.95, 5.98, 16.71], [-3.3, 4.26, 18.28], [-0.0, 8.61, 18.85], [-4.95, 5.56, 18.85], [-0.0, 6.87, 19.42], [-4.95, 5.15, 20.99], [-1.65, 9.5, 21.56], [-0.0, 6.46, 21.56], [-1.65, 7.76, 22.13], [-3.3, 6.04, 23.7], [-3.3, 4.3, 24.28], [-1.65, 7.35, 24.28], [-3.3, 8.66, 24.85], [-1.65, 6.92, 26.38], [-4.94, 5.19, 27.04], [-0.02, 8.26, 26.99], [-1.66, 9.55, 27.57], [-0.0, 7.75, 29.04], [-3.27, 5.98, 29.5], [-1.63, 9.07, 29.86], [-3.32, 10.32, 30.22], [-3.3, 6.73, 7.49], [-3.3, 11.1, 8.08], [-4.95, 7.86, 8.09], [-3.3, 9.3, 8.51], [-4.95, 7.69, 10.24], [1.65, 5.95, 10.8], [-3.3, 9.02, 10.7], [1.65, 4.2, 11.29], [-3.3, 8.56, 12.85], [-3.3, 6.82, 13.42], [1.65, 3.78, 13.42], [-3.3, 11.17, 13.99], [1.65, 3.36, 15.56], [-4.95, 7.72, 16.13], [-3.3, 10.76, 16.13], [1.65, 5.98, 16.71], [-3.3, 10.35, 18.28], [-3.3, 8.61, 18.85], [1.65, 5.56, 18.85], [-3.3, 6.87, 19.42], [1.65, 5.15, 20.99], [1.65, 3.41, 21.56], [-3.3, 6.46, 21.56], [-4.95, 7.76, 22.13], [-3.3, 12.14, 23.7], [-3.3, 10.4, 24.28], [-4.95, 7.35, 24.28], [0.0, 2.57, 24.85], [-4.94, 6.91, 26.39], [1.62, 5.19, 27.0], [-3.28, 8.25, 27.01], [1.64, 3.43, 27.5], [-3.29, 7.77, 29.08], [-3.3, 12.05, 29.63], [-4.97, 9.1, 29.7], [-0.03, 4.23, 30.1], [-0.0, 0.64, 7.49], [0.0, 5.0, 8.08], [-1.65, 1.77, 8.09], [0.0, 3.21, 8.51], [-1.65, 1.6, 10.24], [-1.65, 5.95, 10.8], [-0.0, 2.92, 10.7], [-1.65, 4.2, 11.29], [-0.0, 2.47, 12.85], [-0.0, 0.73, 13.42], [-1.65, 3.78, 13.42], [-0.0, 5.08, 13.99], [-1.65, 3.36, 15.56], [-1.65, 1.62, 16.13], [-0.0, 4.67, 16.13], [-1.65, 5.98, 16.71], [-0.0, 4.26, 18.28], [-0.0, 2.52, 18.85], [-1.65, 5.56, 18.85], [-0.0, 0.78, 19.42], [-1.65, 5.15, 20.99], [-1.65, 3.41, 21.56], [-0.0, 0.37, 21.56], [-1.65, 1.67, 22.13], [-0.0, 6.04, 23.7], [-0.0, 4.3, 24.28], [1.65, 7.35, 24.28], [0.0, 8.66, 24.85], [1.64, 6.91, 26.38], [-1.63, 5.19, 27.0], [-0.0, 2.12, 26.99], [-1.64, 3.44, 27.48], [-0.01, 1.63, 29.06], [-0.05, 5.95, 29.48], [-1.66, 2.97, 29.69], [-3.26, 4.28, 30.12], [-4.51, 8.26, 48.51], [-0.13, 0.89, 48.49], [-2.31, 4.58, 47.15], [-5.61, 7.62, 47.29], [-4.81, 6.02, 47.32], [0.19, 3.13, 47.3], [-0.13, 0.92, 46.02], [-4.47, 8.22, 46.03], [-3.65, 5.16, 44.86], [-0.98, 3.99, 44.85], [-1.49, 1.53, 43.66], [0.17, 4.57, 43.62], [0.92, 2.96, 43.63], [-5.54, 6.18, 43.62], [-0.99, 3.98, 42.39], [-3.63, 5.15, 42.39], [-4.46, 8.2, 41.28], [-0.16, 0.94, 41.28], [-2.31, 4.57, 40.05], [-5.61, 7.61, 40.05], [-4.85, 6.0, 40.05], [0.23, 3.14, 40.05], [-0.16, 0.94, 38.82], [-4.46, 8.2, 38.82], [-3.63, 5.15, 37.71], [-0.98, 3.98, 37.71], [-1.48, 1.51, 36.57], [0.18, 4.55, 36.48], [0.95, 2.94, 36.5], [-5.53, 6.15, 36.4], [-0.93, 3.91, 35.21], [-3.58, 5.13, 35.25], [-4.51, 8.18, 34.11], [-0.24, 0.91, 34.03], [-3.96, 10.6, 33.11], [-5.62, 7.52, 32.84], [-4.82, 5.91, 32.88], [0.21, 3.03, 32.65], [-0.05, 0.7, 31.5], [-4.42, 8.1, 31.56], [0.44, 8.26, 48.51], [-1.78, 6.99, 48.49], [-3.96, 10.67, 47.15], [-0.66, 7.62, 47.29], [0.14, 6.02, 47.32], [-1.46, 9.22, 47.3], [-1.78, 7.01, 46.02], [0.48, 8.22, 46.03], [1.3, 5.16, 44.86], [-2.63, 10.08, 44.85], [-3.14, 7.62, 43.66], [-4.78, 4.57, 43.62], [-0.73, 9.05, 43.63], [-0.59, 6.18, 43.62], [-2.64, 10.08, 42.39], [1.32, 5.15, 42.39], [0.49, 8.2, 41.28], [-1.81, 7.03, 41.28], [-3.96, 10.66, 40.05], [-0.66, 7.61, 40.05], [0.1, 6.0, 40.05], [-1.42, 9.23, 40.05], [-1.81, 7.03, 38.82], [0.49, 8.2, 38.82], [1.32, 5.15, 37.71], [-2.63, 10.07, 37.71], [-3.13, 7.6, 36.57], [-4.76, 4.54, 36.48], [-0.69, 9.02, 36.51], [-0.61, 6.16, 36.39], [-2.55, 9.99, 35.2], [1.33, 5.14, 35.25], [0.31, 8.27, 34.03], [-1.95, 7.13, 33.69], [-2.28, 4.59, 33.07], [-0.56, 7.59, 32.63], [0.17, 5.96, 32.8], [-1.39, 9.21, 32.21], [-1.49, 6.97, 31.15], [0.89, 8.19, 31.58]], "relaxed_positions_A": [[-0.0, 6.73, 7.49], [-3.3, 5.0, 8.08], [-1.65, 7.86, 8.09], [-3.3, 3.21, 8.51], [-1.65, 7.69, 10.24], [-4.95, 5.95, 10.8], [-0.0, 9.02, 10.7], [-1.65, 10.3, 11.29], [0.0, 8.56, 12.85], [0.0, 6.82, 13.42], [-1.65, 9.87, 13.42], [-3.3, 5.08, 13.99], [-1.65, 9.46, 15.56], [-1.65, 7.72, 16.13], [-3.3, 4.67, 16.13], [-4.95, 5.98, 16.71], [-3.3, 4.26, 18.28], [0.0, 8.61, 18.85], [-4.95, 5.56, 18.85], [0.0, 6.87, 19.42], [-4.95, 5.15, 20.99], [-1.65, 9.5, 21.56], [0.0, 6.46, 21.56], [-1.65, 7.76, 22.13], [-3.3, 6.04, 23.7], [-3.3, 4.3, 24.28], [-1.65, 7.35, 24.28], [-3.3, 8.66, 24.85], [-1.65, 6.94, 26.4], [-4.94, 5.22, 27.05], [-0.02, 8.28, 26.99], [-1.65, 9.58, 27.59], [-0.02, 7.76, 29.04], [-3.2, 6.02, 29.56], [-1.63, 9.12, 29.84], [-3.33, 10.34, 30.22], [-3.3, 6.73, 7.49], [-3.3, 11.1, 8.08], [-4.95, 7.86, 8.09], [-3.3, 9.3, 8.51], [-4.95, 7.69, 10.24], [1.65, 5.95, 10.8], [-3.3, 9.02, 10.7], [1.65, 4.2, 11.29], [-3.3, 8.56, 12.85], [-3.3, 6.82, 13.42], [1.65, 3.78, 13.42], [-3.3, 11.17, 13.99], [1.65, 3.36, 15.56], [-4.95, 7.72, 16.13], [-3.3, 10.76, 16.13], [1.65, 5.98, 16.71], [-3.3, 10.35, 18.28], [-3.3, 8.61, 18.85], [1.65, 5.56, 18.85], [-3.3, 6.87, 19.42], [1.65, 5.15, 20.99], [1.65, 3.41, 21.56], [-3.3, 6.46, 21.56], [-4.95, 7.76, 22.13], [-3.3, 12.14, 23.7], [-3.3, 10.4, 24.28], [-4.95, 7.35, 24.28], [0.0, 2.57, 24.85], [-4.94, 6.93, 26.41], [1.62, 5.21, 27.04], [-3.28, 8.27, 27.01], [1.65, 3.45, 27.53], [-3.26, 7.8, 29.09], [-3.34, 12.07, 29.61], [-4.97, 9.1, 29.7], [-0.02, 4.24, 30.09], [-0.0, 0.64, 7.49], [0.0, 5.0, 8.08], [-1.65, 1.77, 8.09], [0.0, 3.21, 8.51], [-1.65, 1.6, 10.24], [-1.65, 5.95, 10.8], [-0.0, 2.92, 10.7], [-1.65, 4.2, 11.29], [0.0, 2.47, 12.85], [0.0, 0.73, 13.42], [-1.65, 3.78, 13.42], [0.0, 5.08, 13.99], [-1.65, 3.36, 15.56], [-1.65, 1.62, 16.13], [0.0, 4.67, 16.13], [-1.65, 5.98, 16.71], [0.0, 4.26, 18.28], [0.0, 2.52, 18.85], [-1.65, 5.56, 18.85], [0.0, 0.78, 19.42], [-1.65, 5.15, 20.99], [-1.65, 3.41, 21.56], [0.0, 0.37, 21.56], [-1.65, 1.67, 22.13], [0.0, 6.04, 23.7], [0.0, 4.3, 24.28], [1.65, 7.35, 24.28], [0.0, 8.66, 24.85], [1.64, 6.93, 26.4], [-1.63, 5.21, 27.03], [-0.0, 2.15, 26.98], [-1.64, 3.45, 27.51], [-0.01, 1.64, 29.05], [-0.06, 5.96, 29.47], [-1.66, 2.97, 29.7], [-3.24, 4.31, 30.14], [-4.52, 8.27, 48.46], [-0.14, 0.9, 48.45], [-2.31, 4.58, 47.11], [-5.62, 7.63, 47.25], [-4.81, 6.02, 47.27], [0.18, 3.14, 47.25], [-0.14, 0.92, 45.97], [-4.47, 8.23, 45.99], [-3.65, 5.16, 44.81], [-0.98, 4.0, 44.8], [-1.49, 1.53, 43.61], [0.16, 4.58, 43.57], [0.92, 2.97, 43.59], [-5.54, 6.19, 43.58], [-0.99, 3.99, 42.34], [-3.64, 5.16, 42.34], [-4.46, 8.2, 41.23], [-0.16, 0.94, 41.23], [-2.31, 4.57, 40.0], [-5.61, 7.62, 40.0], [-4.85, 6.0, 40.0], [0.23, 3.14, 40.0], [-0.17, 0.94, 38.77], [-4.46, 8.2, 38.77], [-3.64, 5.16, 37.66], [-0.99, 3.99, 37.67], [-1.51, 1.52, 36.43], [0.17, 4.55, 36.44], [0.92, 2.95, 36.48], [-5.53, 6.15, 36.37], [-0.94, 3.93, 35.18], [-3.57, 5.12, 35.22], [-4.49, 8.23, 34.13], [-0.25, 0.88, 34.02], [-3.97, 10.6, 33.05], [-5.61, 7.51, 32.84], [-4.81, 5.91, 32.92], [0.19, 3.02, 32.66], [-0.0, 0.67, 31.46], [-4.42, 8.11, 31.57], [0.43, 8.27, 48.46], [-1.79, 6.99, 48.45], [-3.96, 10.67, 47.11], [-0.67, 7.63, 47.25], [0.13, 6.02, 47.27], [-1.46, 9.23, 47.25], [-1.79, 7.02, 45.97], [0.48, 8.23, 45.99], [1.3, 5.16, 44.81], [-2.63, 10.09, 44.8], [-3.14, 7.62, 43.61], [-4.79, 4.58, 43.57], [-0.73, 9.06, 43.59], [-0.6, 6.19, 43.58], [-2.64, 10.08, 42.34], [1.31, 5.16, 42.34], [0.49, 8.2, 41.23], [-1.81, 7.03, 41.23], [-3.96, 10.67, 40.0], [-0.66, 7.62, 40.0], [0.09, 6.0, 40.0], [-1.42, 9.24, 40.0], [-1.82, 7.04, 38.77], [0.49, 8.2, 38.77], [1.31, 5.16, 37.66], [-2.64, 10.08, 37.67], [-3.13, 7.6, 36.42], [-4.76, 4.54, 36.44], [-0.7, 9.03, 36.49], [-0.6, 6.16, 36.37], [-2.54, 10.0, 35.16], [1.34, 5.13, 35.22], [0.31, 8.29, 34.01], [-1.95, 7.07, 33.71], [-2.3, 4.57, 32.99], [-0.57, 7.55, 32.61], [0.18, 5.93, 32.82], [-1.42, 9.14, 32.14], [-1.52, 6.84, 31.15], [0.92, 8.16, 31.56]], "largest_force_eV_per_A": 0.03}, "run_times": ["structure search with the learned potential PET-MAD and D3 (188 atoms): 432 s on 16 vCPUs (AMD EPYC).", "r²SCAN+rVV10 potentials and edges of a bulk crystal in our DFT code, 2 runs (4 to 8 atoms): 5 to 6 s each on 16 vCPUs (AMD EPYC).", "HSE06 band edges of a bulk crystal in our DFT code, 2 runs (4 to 8 atoms): 9 s each on 16 vCPUs (AMD EPYC).", "r²SCAN+rVV10 relaxation of a slab in our DFT code, 3 runs (80 to 188 atoms): 106 to 1,022 s each on 16 vCPUs (AMD EPYC).", "r²SCAN+rVV10 single point of a slab in our DFT code, 3 runs (80 to 188 atoms): 85 to 904 s each on 16 vCPUs (AMD EPYC)."]}